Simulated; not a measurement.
{"series": "Wet etching by H₃O⁺ (hydrolysis), with 2 further water molecules: SiF₃ bound to SiH₃ through a bridge", "what_changes": "the bridge", "about": "These values are gathered from the members' own records, and the series may have further members that aren't given here. A pair of members is compared in the methods that have both. The methods disagree on it if two put it in opposite orders, each by more than any stated margin, and it's otherwise too close to tell if one is within that margin. Signs are counted likewise. A percentage is null where the mean size is within the margin. Agreement between methods doesn't show that they're right.", "quantities": [{"quantity": "the free-energy barrier at 25 °C, in kJ/mol, as the largest rise from the separate reactants, their complex or an intermediate", "methods_and_checks": ["Each cluster is a free molecule, whose name gives the bond that breaks after a dash, or as atoms 1 and 2 of its SMILES, and one step's rate isn't a film's etch rate. The functionals' values are def2-TZVPD single points by PySCF 2.15.1, in SMD water unless another continuum is named, on B3LYP-D4's structures, which a learned potential proposed, and with B3LYP-D4's vibrations. Any CCSD(T) is Psi4 1.11's DLPNO, with MP2's correction to the basis limit and ωB97M-V's solvation. The separate reactants are the cluster alone, and the etchant with its waters, each at 1 mol/L but for water, which is pure. Every method's barrier is along the path whose top is the lowest found by ωB97M-V, though it may start from a minimum beside that path, and every method's highest free energy is on that same path, which needn't be the lowest by the other methods. These calculations missed their check against measurements. ωB97M-V's barriers are 13 kJ/mol (17%) off on average for molecules in water, and order 49 of 53 clearly different pairs rightly, but its differences are about as far off as the measured ones are large. Against films' etch rates it's 27 kJ/mol (30%) off for Si, Ge and their compounds, and 44 (54%) too low for metals' oxides. It orders only 24 of 35 clear pairs of films rightly, and wrongly makes nitride faster than silica in dilute HF, and Ge slower than Si in H₂O₂.", {"for": ["SiF₃–OSiH₃"], "about": "H₃O⁺ has to stay beside the bond, and one of its own few waters attacks, so its barrier is probably higher than in a bath. "}, "Water's own path also runs in such a bath, so a barrier above water's doesn't mean that this etchant slows the step."], "members": [{"member": "SiF₃–OSiH₃", "note": "Associative. Its record lists a doubt.", "PBE0-D3(BJ)": 66.9, "r²SCAN-D4": 62.4, "LC-ωPBE-D3(BJ)": 67.0, "CCSD(T)": 79.6, "ωB97M-V in C-PCM": 90.7}, {"member": "SiF₃–NHSiH₃", "note": "Associative.", "ωB97M-V": 53.5, "PBE0-D3(BJ)": 53.1, "r²SCAN-D4": 52.3, "LC-ωPBE-D3(BJ)": 56.6, "CCSD(T)": 55.6, "ωB97M-V in C-PCM": 62.5}, {"member": "SiF₃–N(SiH₃)₂", "note": "Associative.", "ωB97M-V": 74.1, "PBE0-D3(BJ)": 71.9, "r²SCAN-D4": 68.7, "LC-ωPBE-D3(BJ)": 70.6, "CCSD(T)": 83.0, "ωB97M-V in C-PCM": 82.4}]}, {"quantity": "the path's highest free energy above the separate reactants at 25 °C, in kJ/mol", "methods_and_checks": ["Each cluster is a free molecule, whose name gives the bond that breaks after a dash, or as atoms 1 and 2 of its SMILES, and one step's rate isn't a film's etch rate. The functionals' values are def2-TZVPD single points by PySCF 2.15.1, in SMD water unless another continuum is named, on B3LYP-D4's structures, which a learned potential proposed, and with B3LYP-D4's vibrations. Any CCSD(T) is Psi4 1.11's DLPNO, with MP2's correction to the basis limit and ωB97M-V's solvation. The separate reactants are the cluster alone, and the etchant with its waters, each at 1 mol/L but for water, which is pure. Every method's barrier is along the path whose top is the lowest found by ωB97M-V, though it may start from a minimum beside that path, and every method's highest free energy is on that same path, which needn't be the lowest by the other methods. These calculations missed their check against measurements. ωB97M-V's barriers are 13 kJ/mol (17%) off on average for molecules in water, and order 49 of 53 clearly different pairs rightly, but its differences are about as far off as the measured ones are large. Against films' etch rates it's 27 kJ/mol (30%) off for Si, Ge and their compounds, and 44 (54%) too low for metals' oxides. It orders only 24 of 35 clear pairs of films rightly, and wrongly makes nitride faster than silica in dilute HF, and Ge slower than Si in H₂O₂.", {"for": ["SiF₃–OSiH₃"], "about": "H₃O⁺ has to stay beside the bond, and one of its own few waters attacks, so its barrier is probably higher than in a bath. "}, "Water's own path also runs in such a bath, so a barrier above water's doesn't mean that this etchant slows the step."], "members": [{"member": "SiF₃–OSiH₃", "PBE0-D3(BJ)": 66.9, "r²SCAN-D4": 62.4, "LC-ωPBE-D3(BJ)": 67.0, "CCSD(T)": 79.6, "ωB97M-V in C-PCM": 90.7}, {"member": "SiF₃–NHSiH₃", "ωB97M-V": 53.5, "PBE0-D3(BJ)": 53.1, "r²SCAN-D4": 52.3, "LC-ωPBE-D3(BJ)": 56.6, "CCSD(T)": 55.6, "ωB97M-V in C-PCM": 62.5}, {"member": "SiF₃–N(SiH₃)₂", "ωB97M-V": 74.1, "PBE0-D3(BJ)": 71.9, "r²SCAN-D4": 68.7, "LC-ωPBE-D3(BJ)": 70.6, "CCSD(T)": 83.0, "ωB97M-V in C-PCM": 82.4}]}]}